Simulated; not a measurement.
{"series": "Diffusion of W in place of Al, with one Al vacancy, along grain boundaries of CoAl (CsCl type)", "what_changes": "the boundary", "about": "These values are gathered from the members' own records, and the series may have further members that aren't given here. A pair of members is compared in the methods that have both. The methods disagree on it if two put it in opposite orders, each by more than any stated margin, and it's otherwise too close to tell if one is within that margin. Signs are counted likewise. A percentage is null where the mean size is within the margin. Agreement between methods doesn't show that they're right.", "quantities": [{"quantity": "migration barrier in the easiest direction, in eV", "methods_and_checks": ["Each migration barrier counts from the lowest state in its own cell, so a boundary that binds the mover can have a higher one than the crystal and still carry more. A migration barrier leaves out the cost of forming the defect. Antisites weren't sought beside a guest, while one of the host's own defects stands for any small group that was found with that atom less or more. Too few measurements could be compared to pass or fail our migration barriers in conducting compounds. The mean error of r²SCAN was 1.56 eV for 3 loosely measured activation energies of guests in films of TiN (205% of their size, with all of ours too high). Such measurements disagree widely, and a film may have open gaps between its grains."], "members": [{"member": "Σ3 (112)[1-10] symmetric tilt boundary"}, {"member": "Σ5 (310)[001] symmetric tilt boundary"}]}, {"quantity": "segregation energy of the lowest state, in eV (negative where it's bound)", "methods_and_checks": ["Each migration barrier counts from the lowest state in its own cell, so a boundary that binds the mover can have a higher one than the crystal and still carry more. A migration barrier leaves out the cost of forming the defect. Antisites weren't sought beside a guest, while one of the host's own defects stands for any small group that was found with that atom less or more. Too few measurements could be compared to pass or fail our migration barriers in conducting compounds. The mean error of r²SCAN was 1.56 eV for 3 loosely measured activation energies of guests in films of TiN (205% of their size, with all of ours too high). Such measurements disagree widely, and a film may have open gaps between its grains. "], "members": [{"member": "Σ3 (112)[1-10] symmetric tilt boundary"}, {"member": "Σ5 (310)[001] symmetric tilt boundary"}]}, {"quantity": "migration barrier in the easiest direction less the perfect crystal's, in eV", "methods_and_checks": ["Each migration barrier counts from the lowest state in its own cell, so a boundary that binds the mover can have a higher one than the crystal and still carry more. A migration barrier leaves out the cost of forming the defect. Antisites weren't sought beside a guest, while one of the host's own defects stands for any small group that was found with that atom less or more. Too few measurements could be compared to pass or fail our migration barriers in conducting compounds. The mean error of r²SCAN was 1.56 eV for 3 loosely measured activation energies of guests in films of TiN (205% of their size, with all of ours too high). Such measurements disagree widely, and a film may have open gaps between its grains."], "members": [{"member": "Σ3 (112)[1-10] symmetric tilt boundary"}, {"member": "Σ5 (310)[001] symmetric tilt boundary"}]}, {"quantity": "activation energy of that mover's dilute flux in the easiest direction less the perfect crystal's, in eV (with the segregation energy counted)", "methods_and_checks": ["Each migration barrier counts from the lowest state in its own cell, so a boundary that binds the mover can have a higher one than the crystal and still carry more. A migration barrier leaves out the cost of forming the defect. Antisites weren't sought beside a guest, while one of the host's own defects stands for any small group that was found with that atom less or more. Too few measurements could be compared to pass or fail our migration barriers in conducting compounds. The mean error of r²SCAN was 1.56 eV for 3 loosely measured activation energies of guests in films of TiN (205% of their size, with all of ours too high). Such measurements disagree widely, and a film may have open gaps between its grains. "], "members": [{"member": "Σ3 (112)[1-10] symmetric tilt boundary"}, {"member": "Σ5 (310)[001] symmetric tilt boundary"}]}]}